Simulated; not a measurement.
{"formula": "Y4AgAl3", "space_group": "P4/mmm", "property": "orbital make-up of the electronic states", "method": {"name": "r²SCAN, with Löwdin's projections of the states", "program": "our DFT code", "known_error": "In our tests on 61 crystals, our DFT code and VASP agreed within 0.05 eV on a centre and 1 point on a share nine times in ten, but another choice of orbitals often changes a share by 10 to 60% of itself, and typically moves a centre by 0.1 eV, or by 0.3 for an early metal's d and 0.7 for a metal's p."}, "notes": ["Our DFT code projects the states on free atoms' orbitals, made orthogonal by Löwdin's method, and our own script averages over energy, so counts and shares are approximate.", "A shell's centre is the mean energy of the middle 80% of its filled states, over all its element's atoms, and its marks are the means around their 10% and 90% points. Its count includes its share of the bonds, so a formally empty shell has one too.", "Energies are from the Fermi level, and states are counted down to −12 eV, or −17 for Y 4d and Al 3p. A shell may have gaps between its marks, so its centre is a mean and needn't be a level. Weight in a distant band can pull a mark far out, and the centre too.", "Densities of states are of both spins, and are converged to about 5%, except beside narrow peaks and in dips. Those at the Fermi level are averaged over about 0.1 eV, so beside a steep edge they take in its tail.", "The rest of the states lies in shells that aren't named, such as most elements' outer s, or in no orbital, as between the atoms. Most metals' empty p shells aren't projected on, so their neighbours' counts and shares take in part of that weight.", "The d shell of Y is wide enough to take in part of the neighbours' states, so its weight in the filled states and at the Fermi level can be too high."], "values": {"filled_shells": {"Y 4d": {"electrons_per_atom": 2.2, "centre_eV": -2.05, "lower_mark_eV": -5.2, "upper_mark_eV": -0.3}, "Ag 4d": {"electrons_per_atom": 9.7, "centre_eV": -5.14, "lower_mark_eV": -5.5, "upper_mark_eV": -4.7}, "Al 3p": {"electrons_per_atom": 2.2, "centre_eV": -2.19, "lower_mark_eV": -4.9, "upper_mark_eV": -0.7}}, "states_at_the_fermi_level_per_eV_per_atom": 0.56, "mean_states_per_eV_per_atom_in_ranges_from_the_fermi_level": {"−1.5 to 0 eV": 0.56, "−0.3 to 0 eV": 0.54, "0 to 0.3 eV": 0.57, "0 to 1.5 eV": 0.88}, "shares_at_the_fermi_level_percent": {"Y 4d": 66, "Al 3p": 19, "Ag 4d": 3, "the rest": 13}, "states_at_the_fermi_level_per_eV_per_atom_of_its_element": {"Y 4d": 0.74, "Ag 4d": 0.12, "Al 3p": 0.28}}, "structure": {"cell": {"a": 3.586, "c": 14.666}, "sites": [["Y", "2g", 0, 0, 0.1267], ["Y", "2g", 0, 0, 0.376], ["Ag", "1c", 0.5, 0.5, 0], ["Al", "1d", 0.5, 0.5, 0.5], ["Al", "2h", 0.5, 0.5, 0.2507]], "relaxed_in": "r²SCAN", "starting_structure": "a guess, made by putting other elements into a known structure and scaling its cell"}, "ground_state": {"method": "r²SCAN", "program": "our DFT code", "energy_above_hull_meV_per_atom": 32, "magnetic_order": "none"}, "notes_on_the_results": {"notes": ["Within 1.5 eV of the Fermi level the density of states, per eV and atom and averaged over about 0.1 eV, is highest (1.31) at +1.10 eV. Within 1.5 eV of the Fermi level it is lowest (0.42) at −0.45 eV."]}, "run_times": {"this_property": ["Our DFT code, r²SCAN single point with density of states (8 atoms, 300 k-points, 1,620-point k-mesh for the density of states): 15 s on 16 vCPUs (AMD EPYC)."]}}